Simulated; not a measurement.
{"formula": "Ba3Ge2P4", "space_group": "C2/c", "property": "Bader charges", "method": {"name": "r²SCAN+rVV10, with Bader's analysis of the density", "program": "our DFT code", "known_error": "In our tests on over 100 crystals, our DFT code's and VASP's mean charges of an element differed by 0.01 e in the median, and by about 0.3 e at most, in perchlorates, where our DFT code's match a calculation with all the electrons."}, "notes": ["Sites are numbered by element in the order of the structure's list, and are given only where an element's atoms differ by 0.05 e or more.", "A Bader charge is not an oxidation state: in a salt it's usually smaller, and in an alloy it also counts how the atoms share the space.", "Our own script averages the atoms' charges, and gives any maximum of the density on a bond between two like atoms of a non-metal or metalloid to those atoms."], "caution": "The crystal's structure or ground state is in some doubt; see the notes after the results.", "values": {"mean_charges_e": {"Ba": 1.37, "Ge": 0.53, "P": -1.29}, "charges_of_unlike_sites_e": {"P1": -1.17, "P2": -1.42}, "mean_basin_volumes_Å3": {"Ba": 28.6, "Ge": 18.4, "P": 34.7}}, "structure": {"cell": {"a": 9.5, "b": 17.186, "c": 7.557, "beta": 122.03}, "sites": [["Ba", "4e", 0, 0.0578, 0.25], ["Ba", "4e", 0, 0.5648, 0.25], ["Ba", "4e", 0, 0.8093, 0.25], ["Ge", "8f", 0.154, 0.3203, 0.3452], ["P", "8f", 0.2449, 0.1978, 0.2912], ["P", "8f", 0.2448, 0.4294, 0.2547]], "relaxed_in": "r²SCAN+rVV10", "starting_structure": "a guess, made by putting other elements into another crystal's structure, and relaxing or resizing it with learned potentials"}, "ground_state": {"method": "r²SCAN+rVV10", "program": "our DFT code", "energy_above_hull_meV_per_atom": 5, "magnetic_order": "none"}, "notes_on_the_results": {"notes": ["The remaining notes are on the crystal's structure and ground state.", "At its size, the gap in r²SCAN+rVV10 is typically 20 to 40% too narrow, by our tests, and can be under half the real one."]}, "run_times": {"this_property": ["Our DFT code, r²SCAN+rVV10 single point with Bader charges (18 atoms, 80 k-points): 17 s on 16 vCPUs (AMD EPYC)."]}}